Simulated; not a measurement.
{"film": "amorphous In–Zn oxide (In:Zn = 5:1)", "defect": "an oxygen vacancy", "series": "Oxygen vacancies in amorphous In–Zn oxide (In:Zn = 5:1), from site to site", "method": "Plane-wave PAW DFT in our DFT code, at the one k-point (¼, ¼, ¼) and at the film's own fixed lattice. r²SCAN found the structures, with the middle of a smooth cutoff at 330 eV in the searches and then at 540 eV. HSE06, DD-PBE0 and HISS are single points at those structures, at 510 eV. DD-PBE0 has 1/ε∞ = 0.244 of exact exchange, by the film's calculated ε∞, and HISS is a double range-separated hybrid. An even number of electrons was relaxed without spin, and then tested for a lower magnetic state in r²SCAN, but in the hybrids only at saddles with a narrow gap. \"HSE06, relaxed\" is no single point, but has each structure converged again in HSE06. At each charge DFT relaxed starting structures about the site, and for a full shell that stayed there a learned potential proposed more. The lowest form at the site was taken, which needn't be the lowest in the cell. Where hops were searched, it then settled, step by step, into any lower minimum that it reaches with its electrons kept, either over less than 0.2 eV or, if that minimum is no hop away, by a way no higher than its lowest hop. Values are for the settled form unless they say otherwise. A vacancy lies at that O site of the perfect film which is left over when all O are matched to those by the least movement, so it can move while trapped electrons stay on some of the same metals. An ionised one often settles at another site, and its main level then includes that move. Annealing, which wasn't done, would let an ionised one find lower sites and the glass close up further about it, and so raise its levels. A hop moves an O or H by over 1.5 Å to another site, or changes what an H is bonded to. It keeps any trapped electrons at every minimum and saddle on its way, and in r²SCAN has a barrier back of at least 0.15 eV. Its barrier is r²SCAN's highest saddle over the start, with no zero-point energy or correction for images. Where it has several, those within 0.1 eV of that one were tested too, and some lower ones, as where its prefactor is large. Its rate adds the waiting time over any of them that lengthens the wait by a quarter or more in some method. An untested one may still be the slowest. A rate is along that one way, and counts no time in any minimum but the start. A hop's end may fall further. A single hop may be undone, so these aren't the activation energies of diffusion. Climbing-image nudged elastic bands (NEBs) ran towards the likeliest neighbouring minima. A saddle was sought at each hump, and any that converged was relaxed down both sides, until saddles, or NEBs with no hump, joined the two ends, or a few rounds had run. The lowest hops found are given, with each sort of end in turn. Rates are from harmonic transition-state theory with quantum modes and no thermal expansion, times Skodje and Truhlar's tunnelling factor for a parabolic barrier. A prefactor is one saddle's rate divided by exp(−barrier/kT), so it includes the zero-point energy, which the barrier leaves out. Every method's rate has r²SCAN's prefactor, in which any other mode within 15 cm⁻¹ of zero counts as 15. The modes are the whole cell's, at the lower cutoff. Structures and charges are r²SCAN's. In, Ga and Zn count as bonded to O within 2.65, 2.35 and 2.5 Å, and to H within 2.45, 2.2 and 2.25. A bond to O is broken or made if it passes that by 0.15 Å on both sides. Coordinates are in Å from the O, the vacant site, the H or the middle of two H.", "film's_making": "The film is modelled by 7 cubic, periodic and stoichiometric cells of 174 atoms, with no surface and no hydrogen of their own. A learned potential cooled each from a melt, at 30 K/ps from 1,900 to 700 K, at no pressure. Most compositions were cooled more slowly, but those like this one then tend to crystallise. 1 more of this film's cells was dropped for beginning to crystallise. r²SCAN relaxed the cells to zero pressure, though a cube keeps a shear stress of about 1 GPa, and aged them: it put a vacancy (neutral, and +2) or a proton at each O, or a hydride beside each metal atom, relaxed, undid that and relaxed again, and kept any form that was over 0.04 eV lower with no O–O or metal–metal bond. A wider search can still find lower ones. A sputtered or ALD film isn't made so, and its structure may differ.", "known_errors": "At 34 sites r²SCAN's search was repeated with twice the effort and another seed. Of their 50 lowest barriers, 37 stayed within 0.05 eV. The rest moved by a median of 24%, and three several-fold, mostly as the defect began in another form. At the full cutoff and with opposite finite differences, 12 hops' r²SCAN prefactors moved by 0.08 of a decade (root mean square; 20%), but the harmonic approximation itself wasn't tested. Converged again in cells eight times as large, in r²SCAN at the lower cutoff, 61 barriers moved by 0.10 eV (root mean square; 12% of their mean), and most where the defect rearranges the film widely. Nine more had saddles whose filled level lay over r²SCAN's conduction edge or within 0.3 eV of it, and at least four of those ionised. Even with their electrons kept at the defect, the nine fell by 25% on average (17% in HSE06 at those structures), and two by over 75%. At the same structures, 31 r²SCAN barriers differed in VASP by 0.05 eV (root mean square; 6%). Against the RPA at the same structures, 36 barriers of defects with H were on average 12% lower in r²SCAN, and 7 to 8% in HSE06 and DD-PBE0, while HISS's scattered by 12%. For 24 of bare vacancies, the root mean square difference was 5% in HSE06 and DD-PBE0, 10% in r²SCAN and 14% in HISS. ", "lab_check": "We found no measured barrier or rate that is known to be this defect's, so these values are unchecked. Models of films' anneals and transistors' drift that were built on like calculations have missed their tests against measurements.", "cell": {"atoms": "In60 Zn12 O102", "side_Å": 13.24, "film's_density_g/cm³": 6.63}, "site": "cell 5, site 113 (In3), an O that was chosen at random, apart from its cell's others, but its defect then led to a lower form of the cell, in which it needn't be a typical one", "charges": [{"charge": "+2", "start": {"vacant_O_site_in_the_perfect_film,_which_isn't_the_chosen_one": {"its_metals_(and_how_many_O_each_has)": "Zn at 1.91 Å (4 O), In at 2.10 Å (6 O), In at 2.16 Å (6 O)", "Bader_charge_e": -1.3, "electron's_potential_energy_over_the_mean_at_O_eV": 0.85}}, "search": "21 relaxations at neighbouring places, 40 NEBs and 49 saddles, after pooling with another search in this cell", "hops": [{"hop": "the vacancy moves", "saddles_on_the_way": 3, "film's_change": {"furthest_move": "O by 1.59 Å", "move_over_0.5_Å": "6 O, 2 Zn and 1 In", "bonds_broken": "5 In–O and 2 Zn–O", "bonds_made": "2 In–O and 4 Zn–O"}, "saddle": {"its_unstable_mode_moves_most": "O", "moving_O's_metals": "In at 2.05 Å (5 O), In at 2.10 Å (6 O), In at 2.24 Å (5 O)", "atoms_within_3.5_Å_of_the_moving_O_xyz": "O 0.00 0.00 0.00; In -1.49 -0.84 1.12; In 1.19 1.73 -0.08; In 0.87 -1.05 -1.78; O 0.96 0.99 -2.26; Zn -1.09 1.46 -1.98; In 1.71 -0.82 1.96; O 1.92 -2.01 -0.19; O -0.04 -1.85 2.25; O 2.84 0.42 0.51; O -2.37 -1.95 -0.43; O 0.31 2.64 1.84; O -0.22 3.09 -0.98; O -2.39 0.78 2.15; O -2.81 1.38 -1.12; O -1.73 -0.37 -3.01", "imaginary_wavenumber_cm⁻¹": 78}, "end": {"metals_about_the_emptied_site": "In3"}, "end_over_the_start_eV": {"r²SCAN": 0.13, "HSE06": 0.18, "DD-PBE0": 0.17, "HISS": 0.31, "HSE06, relaxed": 0.2}, "barrier_eV": {"r²SCAN": 0.68, "HSE06": 0.75, "DD-PBE0": 0.75, "HISS": 0.91, "HSE06, relaxed": 0.77}, "barrier's_range_across_methods": {"eV": 0.23, "percent_of_their_mean": 30}, "zero-point_change_eV": -0.07, "rates": {"100 °C": {"prefactor_THz": 57.0, "log10_of_the_rate_per_second": {"r²SCAN": 4.6, "HSE06": 3.6, "DD-PBE0": 3.6, "HISS": 1.5, "HSE06, relaxed": 3.4}, "range_in_decades": 3.1}, "250 °C": {"prefactor_THz": 45.0, "log10_of_the_rate_per_second": {"r²SCAN": 7.1, "HSE06": 6.4, "DD-PBE0": 6.4, "HISS": 4.9, "HSE06, relaxed": 6.2}, "range_in_decades": 2.2}, "400 °C": {"prefactor_THz": 41.0, "log10_of_the_rate_per_second": {"r²SCAN": 8.5, "HSE06": 8.0, "DD-PBE0": 8.0, "HISS": 6.8, "HSE06, relaxed": 7.8}, "range_in_decades": 1.7}}}, {"hop": "the vacancy moves", "saddles_on_the_way": 4, "film's_change": {"furthest_move": "O by 3.09 Å", "move_over_0.5_Å": "5 O, 1 In and 1 Zn", "bonds_broken": "7 In–O and 3 Zn–O", "bonds_made": "5 In–O and 3 Zn–O"}, "saddle": {"its_unstable_mode_moves_most": "O", "moving_O's_metals": "In at 2.06 Å (5 O), In at 2.16 Å (6 O), Zn at 2.25 Å (5 O), In at 2.61 Å (6 O)", "atoms_within_3.5_Å_of_the_moving_O_xyz": "O 0.00 0.00 0.00; In -0.60 0.65 1.86; In 1.24 -1.48 -0.97; Zn 1.14 1.28 -1.46; O -0.74 -1.25 -2.07; In -1.64 -2.03 -0.10; O 0.24 -2.75 0.47; O -0.67 1.82 -2.10; O -1.74 2.16 0.86; In -2.20 0.41 -1.88; O 0.59 -0.96 2.85; O 2.47 -0.14 -1.98; O 0.96 1.78 2.67; O 2.85 -1.68 0.67; O 1.56 2.97 -0.50; In -0.68 3.34 -0.65", "imaginary_wavenumber_cm⁻¹": 107}, "end": {"metals_about_the_emptied_site": "In2Zn2"}, "end_over_the_start_eV": {"r²SCAN": 0.49, "HSE06": 0.44, "DD-PBE0": 0.44, "HISS": 0.32, "HSE06, relaxed": 0.46}, "barrier_eV": {"r²SCAN": 1.06, "HSE06": 1.07, "DD-PBE0": 1.07, "HISS": 1.08, "HSE06, relaxed": 1.1}, "barrier's_range_across_methods": {"eV": 0.04, "percent_of_their_mean": 3}, "zero-point_change_eV": -0.01, "rates": {"100 °C": {"prefactor_THz": 4.0, "log10_of_the_rate_per_second": {"r²SCAN": -1.7, "HSE06": -1.9, "DD-PBE0": -1.9, "HISS": -2.0, "HSE06, relaxed": -2.2}, "range_in_decades": 0.5}, "250 °C": {"prefactor_THz": 4.2, "log10_of_the_rate_per_second": {"r²SCAN": 2.4, "HSE06": 2.3, "DD-PBE0": 2.3, "HISS": 2.2, "HSE06, relaxed": 2.1}, "range_in_decades": 0.4}, "400 °C": {"prefactor_THz": 4.3, "log10_of_the_rate_per_second": {"r²SCAN": 4.7, "HSE06": 4.6, "DD-PBE0": 4.6, "HISS": 4.5, "HSE06, relaxed": 4.4}, "range_in_decades": 0.3}}}, {"hop": "the vacancy moves", "saddles_on_the_way": 4, "film's_change": {"furthest_move": "O by 1.95 Å", "move_over_0.5_Å": "6 O and 2 In", "bonds_broken": "7 In–O and 3 Zn–O", "bonds_made": "3 In–O and 2 Zn–O"}, "saddle": {"its_unstable_mode_moves_most": "O", "moving_O's_metals": "In at 2.05 Å (5 O), In at 2.06 Å (5 O), In at 2.17 Å (6 O)", "atoms_within_3.5_Å_of_the_moving_O_xyz": "O 0.00 0.00 0.00; In 0.51 -1.27 1.53; In -1.77 -0.40 -0.97; In 0.87 1.72 -0.99; O -1.37 2.09 -0.86; Zn -1.15 2.09 1.23; O 0.63 0.65 -2.68; O 2.17 -0.08 2.05; O -1.41 -0.93 2.53; O -0.10 -3.03 0.52; O 2.76 1.76 -0.09; O -2.90 -1.66 0.29; O 0.36 2.50 2.40; In 0.19 -3.13 -1.53", "imaginary_wavenumber_cm⁻¹": 113}, "end": {"metals_about_the_emptied_site": "In3Zn"}, "end_over_the_start_eV": {"r²SCAN": 0.38, "HSE06": 0.42, "DD-PBE0": 0.42, "HISS": 0.5, "HSE06, relaxed": 0.43}, "barrier_eV": {"r²SCAN": 1.07, "HSE06": 1.1, "DD-PBE0": 1.1, "HISS": 1.2, "HSE06, relaxed": 1.11}, "barrier's_range_across_methods": {"eV": 0.13, "percent_of_their_mean": 12}, "zero-point_change_eV": -0.03, "rates": {"100 °C": {"prefactor_THz": 19.0, "log10_of_the_rate_per_second": {"r²SCAN": -1.2, "HSE06": -1.6, "DD-PBE0": -1.6, "HISS": -3.0, "HSE06, relaxed": -1.7}, "range_in_decades": 1.8}, "250 °C": {"prefactor_THz": 18.0, "log10_of_the_rate_per_second": {"r²SCAN": 2.9, "HSE06": 2.6, "DD-PBE0": 2.6, "HISS": 1.7, "HSE06, relaxed": 2.5}, "range_in_decades": 1.3}, "400 °C": {"prefactor_THz": 17.0, "log10_of_the_rate_per_second": {"r²SCAN": 5.2, "HSE06": 5.0, "DD-PBE0": 5.0, "HISS": 4.2, "HSE06, relaxed": 4.9}, "range_in_decades": 1.0}}}]}, {"charge": "0", "start": {"vacant_O_site_in_the_perfect_film": {"its_metals_(and_how_many_O_each_has)": "In at 2.04 Å (5 O), In at 2.07 Å (6 O), In at 2.11 Å (5 O)", "Bader_charge_e": -1.26, "electron's_potential_energy_over_the_mean_at_O_eV": 0.34}, "trapped_electrons": {"of_the_highest_filled_level": "In with 4 O has 19% (and gains 0.61 e), In with 5 O has 7% (and gains 0.25 e), In with 4 O has 6% (and gains 0.24 e)", "closest_of_those_metals": "In–In at 3.02 Å, against 3.10 in the perfect film"}}, "search": "13 relaxations at neighbouring places, 10 NEBs and 11 saddles", "ionising": "It can give electrons to the conduction band. In r²SCAN the lowest such way found has its top 0.14 eV over the start. That is only an upper bound, and has no rate, since the band lies well over its true edge at this k-point.", "hops": "None with a converged saddle and its electrons trapped all the way was found within about 3.5 eV, which doesn't show that there is none."}], "note_on_the_runs": "A run of rough relaxations has up to four, with the time of all and the steps of the longest.", "run_times": ["rough r²SCAN relaxations of a search, in our DFT code, 11 runs (173 atoms): 37 to 579 s each on 8 vCPUs (AMD EPYC).", "rough r²SCAN bands, with their saddles and descents, in our DFT code, 50 runs (173 atoms): 89 to 1,823 s each on 8 vCPUs (AMD EPYC, AMD EPYC 9755, Intel Xeon).", "a rough r²SCAN saddle and its descents, in our DFT code, 3 runs (173 atoms): 401 to 457 s each on 4 vCPUs (AMD EPYC 9755).", "r²SCAN saddle search and single point, in our DFT code, 4 runs (173 atoms): 264 to 350 s each on 8 vCPUs (AMD EPYC, AMD EPYC 9755).", "single points in HSE06, DD-PBE0, HISS, with the search for lower states, in our DFT code, 2 runs (173 atoms): 38 s each on one H100.", "HSE06 saddle search and single point, in our DFT code (173 atoms): 28 s on one H100.", "r²SCAN relaxation and single point, in our DFT code, 3 runs (173 atoms): 166 to 335 s each on 8 vCPUs (AMD EPYC, AMD EPYC 9755).", "HSE06 relaxation and single point, in our DFT code (173 atoms): 21 s on one H100.", "the whole cell's rough r²SCAN force constants, by finite differences, in our DFT code, 2 runs (173 atoms): 197 to 229 s each on one H100.", "single points in HSE06, DD-PBE0, HISS, with the search for lower states, in our DFT code, 4 runs (173 atoms): 37 to 52 s each on one H200.", "HSE06 saddle search and single point, in our DFT code, 2 runs (173 atoms): 28 s each on one H200.", "HSE06 relaxation and single point, in our DFT code, 2 runs (173 atoms): 20 to 21 s each on one H200.", "the whole cell's rough r²SCAN force constants, by finite differences, in our DFT code, 2 runs (173 atoms): 177 to 211 s each on one H200."]}